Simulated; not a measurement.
{"reaction": "Mo((CH3)3CN)2(N(CH3)2)2 + SiH4 → Mo((CH3)3CNH)((CH3)3CN)(N(CH3)2)2(SiH3)", "what": "Addition in the gas: the H–SiH3 bond of SiH4 adds across Mo=(CH3)3CN, with SiH3 going to Mo.", "abbreviations": {"(CH3)3CN": "tert-butylimido, bound by N"}, "about": "One reaction of two uncharged molecules in the gas. The first is a precursor for atomic layer or chemical vapour deposition, a fragment of one or the product of its earlier exchanges, and the other a co-reactant, etchant, by-product or radical that it may meet. Such reactions run where doses overlap, and are only analogues of those on a surface. The reaction was listed by rule, so the same pair may react faster in another way, and its molecules may never have been made. Each is taken as a monomer, though some, such as BH3 and many of Al's, dimerise. Formulas show which atoms are joined, and no multiple bonds.", "method": {"program": "PySCF 2.15.1, in Gaussian basis sets with density fitting. Elements beyond Kr have scalar-relativistic core potentials, and lighter ones no relativity.", "search": "The learned potential OrbMol-v2 searched each molecule's shapes, conformers and spins. It sought the path from random guesses with the bonds half made, and by drawing the free molecules together, and followed each saddle down on both sides. Isomers of one complex are taken to interconvert freely.", "structures": "The lowest few forms of each molecule and the lowest path's saddles were relaxed in ωB97X-D3(BJ), in def2-TZVP with def2-SVP on C and H. So were that path's intermediates, and the reactants' complex and the deepest one where the potential binds them by over 34 kJ/mol, in one whole spin. That functional also gave the harmonic vibrations (by finite differences), the dipoles, the Mayer bond orders and the Hirshfeld charges, whose free atoms are spherical, spin-restricted Hartree–Fock ones.", "energies": "Single points on those structures in def2-TZVPD, with no counterpoise correction. ωB97M-V is the main method, and each molecule has the spin that is lowest in it. Open shells are unrestricted, and so is a singlet saddle, pair's complex or molecule with a partly filled d shell, where ωB97X-D3(BJ) finds that lower. Those states were tested for stability only in that functional, from which the others start. The d⁰ molecules of Cr, Ru and Os were tested too, unless a doubt says otherwise, but are taken as open shells only where all four functionals prefer that by 8 kJ/mol or more, since exact exchange favours it. Other singlet molecules are restricted and untested. r²SCAN has no exact exchange, and usually puts barriers too low. Spin–orbit coupling is left out, but for the levels of free O, OH and halogen atoms, which are from separate first-order PBE0 runs in our DFT code.", "thermal_terms": "Ideal gases at 1 bar, of rigid rotors with unscaled harmonic vibrations, each in one conformer. The entropy of modes under about 100 cm⁻¹ is damped by Grimme's formula. All the methods share these terms.", "rates": "Transition-state theory from the free reactants over each saddle, with Eckart's tunnelling. That is in series with their meeting, as hard spheres 5 Å across, and with the products' parting, by detailed balance with such a meeting (or for a single product, with its falling apart at kT/h). They're forward rates, in the limit of high pressure, with any complex in a steady state. An error of 10 kJ/mol changes one eightfold at 300 °C. The shared entropies' error can be tenfold too, and isn't in the spread."}, "known_errors": ["Against measurements on small molecules, ωB97M-V missed three of our five marks. Its reaction enthalpies are off by 7 kJ/mol on average (8%) in 27 cases with no transition metal, which passed, and by 20 (24%) in 14 with one, which missed. Its 16 rates of abstraction are off threefold on average, which passed. Its 12 other rates are off twentyfold, and their changes between like cases by 106%, which missed. The worst are its only two of transition metals: Ti(NMe2)4 with NH3 is ten million times too slow, for no known reason, and Fe(CO)4 with H2, which changes spin, 20,000 times too fast. Its 20 activation energies are off by 7 kJ/mol (42%), which missed. In that order CCSD(T), which lacks that Ti case, is off by 6%, 16%, elevenfold, eightfold and 21%. Four more cases have no calculated rate. Nearly all the rates are of silanes and germanes, and none is of Mo, W, Ru, Rh or Ir, nor of an exchange between centres, a silylation, an addition to an oxo or a transfer of O.", "In 47 random cases with a rate, most of them small, a separate search from other random starts gave one over ten times higher in 1 (2%), by 300,000 times, and over ten times lower in 2.", "DFT refines only the potential's lowest saddle for a stage, unless that fails. "], "molecules": {"Mo((CH3)3CN)2(N(CH3)2)2": {"spin": "singlet", "charges_e": ["Mo +0.76"], "dipole_D": 0.44, "symmetry_number": 2}, "SiH4": {"spin": "singlet", "reacting_bonds": ["H–Si 1.48 Å, order 0.96"], "dipole_D": 0.0, "symmetry_number": 12}, "Mo((CH3)3CNH)((CH3)3CN)(N(CH3)2)2(SiH3)": {"spin": "singlet", "reacting_bonds": ["Mo–Si 2.51 Å, order 0.93", "H–N 1.01 Å, order 0.94"], "charges_e": ["Mo +0.68"], "dipole_D": 2.54, "symmetry_number": 1}}, "the_parted_bond_in_the_product": "H–Si 2.43 Å, order 0.00", "reaction_enthalpy_at_298_K_kJ_mol": {"ωB97M-V": 25.0, "PW6B95-D3(BJ)": 25.4, "PBE0-D3(BJ)": 20.1, "r²SCAN-D4": 33.4, "range": "13.3 kJ/mol, 51% of their mean size", "signs": "agree"}, "of_which_zero_point_kJ_mol": 19.5, "reaction_entropy_at_298_K_J_mol_K": -176.4, "ωB97M-V_reaction_free_energy_at_1_bar_kJ_mol": {"100 °C": 90.2, "200 °C": 106.6, "300 °C": 122.7, "400 °C": 138.3}, "paths": [{"whole_spin": "singlet", "tries": 200, "path": "The lowest found. A lower one may exist.", "stages": [{"saddle_between": "the reactants' complex and the product, by descents in DFT", "imaginary_mode_cm-1": "142i", "enthalpy_over_the_free_reactants_at_298_K_kJ_mol": {"ωB97M-V": 172.9, "PW6B95-D3(BJ)": 161.1, "PBE0-D3(BJ)": 150.3, "r²SCAN-D4": 154.6, "range": "22.6 kJ/mol, 14% of their mean size", "signs": "agree"}, "of_which_zero_point_kJ_mol": 5.2, "entropy_at_298_K_J_mol_K": -159.4, "parting": ["H–Si 2.24 Å, order 0.41"], "forming": ["Mo–Si 3.71 Å, order 0.19", "H–N 1.10 Å, order 0.65"], "other_bonds_between_the_two": ["Mo–H 2.31 Å, order 0.12"], "charge_on_the_first_reactants_atoms_e": 0.5, "structure_Å": "Mo 0.00 0.00 0.00; C -1.48 2.09 -3.00; H -1.67 3.01 -3.58; H -2.40 1.49 -2.99; H -0.69 1.52 -3.50; C -1.05 2.46 -1.57; C 0.26 3.26 -1.58; H 0.55 3.53 -0.56; H 1.07 2.66 -2.02; H 0.13 4.18 -2.17; C -2.16 3.22 -0.84; H -1.86 3.46 0.19; H -2.37 4.17 -1.37; H -3.09 2.63 -0.82; N -0.85 1.21 -0.85; C 2.80 2.51 1.28; H 3.21 2.65 0.27; H 1.84 3.05 1.34; H 3.49 2.94 2.02; C 2.58 1.01 1.56; C 3.92 0.27 1.53; H 4.60 0.66 2.30; H 3.77 -0.81 1.71; H 4.40 0.38 0.54; C 1.90 0.82 2.92; H 1.75 -0.25 3.13; H 2.51 1.25 3.72; H 0.91 1.32 2.93; N 1.74 0.45 0.50; C -0.66 -1.73 -2.39; H -1.37 -0.92 -2.57; H 0.09 -1.74 -3.21; H -1.20 -2.69 -2.40; N 0.01 -1.55 -1.11; C 0.97 -2.60 -0.81; H 0.45 -3.57 -0.69; H 1.72 -2.68 -1.61; H 1.51 -2.38 0.12; C -2.27 0.36 1.98; H -2.46 1.24 1.35; H -3.14 -0.32 1.91; H -2.18 0.69 3.03; N -1.06 -0.31 1.55; C -0.77 -1.52 2.30; H 0.16 -1.99 1.96; H -1.59 -2.26 2.19; H -0.65 -1.29 3.38; Si 2.54 0.23 -2.70; H 3.54 0.97 -3.56; H 2.79 -1.19 -3.19; H 1.29 0.51 -3.52; H 2.21 0.48 -0.49"}]}], "rates": {"°C": [100, 200, 300, 400], "log10_rate_constant_cm3_per_molecule_and_s": {"ωB97M-V": [-38.9, -33.5, -30.0, -27.5], "PW6B95-D3(BJ)": [-37.2, -32.2, -28.9, -26.6], "PBE0-D3(BJ)": [-35.7, -31.0, -27.9, -25.7], "r²SCAN-D4": [-36.3, -31.5, -28.3, -26.1], "range": [3.2, 2.5, 2.1, 1.8]}, "ωB97M-V_log10_chance_per_collision": [-29.5, -24.2, -20.7, -18.2], "ωB97M-V_limited_at_300_°C_by": "a saddle", "ωB97M-V_tunnelling_factor_at_the_highest_saddle": [1.0, 1.0, 1.0, 1.0]}, "doubts": ["A single product has to lose its energy in collisions, so at a reactor's low pressure the rate can be far lower, or the product may fall apart in another way."], "run_times": ["search over shapes, conformers and spins, with the learned potential OrbMol-v2, 2 runs (47 to 52 atoms): 395 to 441 s each on 16 vCPUs (AMD EPYC).", "ωB97X-D3(BJ) relaxations and vibrations, and single points in four functionals, in PySCF, 3 runs (47 to 52 atoms): 9,578 to 17,631 s each on 32 vCPUs (AMD EPYC, Intel Xeon).", "search over shapes, conformers and spins, with the learned potential OrbMol-v2 (5 atoms): 13 s on 4 vCPUs (Intel Xeon).", "ωB97X-D3(BJ) relaxations and vibrations, and single points in four functionals, in PySCF (5 atoms): 24 s on 4 vCPUs (AMD EPYC).", "search for a reaction's path, with the learned potential OrbMol-v2 (52 atoms): 4,548 s on 16 vCPUs (AMD EPYC).", "ωB97X-D3(BJ) saddle search and vibrations, and single points in four functionals, in PySCF (52 atoms): 29,789 s on 32 vCPUs (AMD EPYC).", "search for a reaction's path, with the learned potential OrbMol-v2 (52 atoms): 3,369 s on 32 vCPUs (AMD EPYC)."]}